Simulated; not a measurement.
{"subject": "Diffusion of Si along the Σ5 (210)[001] symmetric tilt boundary of Mo (bcc)", "series": ["Solutes and the host's own atoms diffusing along the Σ5 (210)[001] symmetric tilt boundary of Mo (bcc), in which the moving element changes", "Diffusion of Si along grain boundaries of Mo (bcc), in which the boundary changes", "Diffusion of Si along the Σ5 (210)[001] symmetric tilt boundary of metals, in which the host changes"], "method": "Plane-wave PAW r²SCAN, at a cutoff of 450 eV, with no spin–orbit coupling, zero-point energy, tunnelling or entropy. The periodic cell has 146 sites and one defect, 7.0 Å from its images. Its size is fixed, as are the atoms at its second boundary, 13.1 Å away. The perfect crystal's cell has 128 sites, and meshes that are about as dense. A learned potential proposed the defect's forms and the hops between them, some of several atoms at once, within about 4.5 Å of the boundary. An optimiser of ours then relaxed on r²SCAN's forces the forms that might be lowest, and the forms and saddles of the lowest routes, aiming at 0.03 eV/Å, on 4 k-points and with a Gaussian smearing of 0.25 eV. Those runs had no spin. It passed by those of the host's hops that the potential, corrected by the case's DFT results, put about 0.3 eV or more under their route's top. Hops in which atoms pass from site to site in a ring round the cell were left out. Each relaxed hop was traced from end to end, in steps that move no atom by more than about 1 Å, so a short one may have no points but its ends and its top. No frequencies were calculated. Each energy is a single point on 24 k-points, with a search for lower electronic states, extrapolated from a smearing of 0.15 eV. There the program solves a few k-points and interpolates to the rest, and the search's trials take a coarser mesh. The other methods are such single points on r²SCAN's deciding structures, on 24 k-points, scaled to their own volume of Mo: PBEsol (300 eV, lengths × 0.9932) and RPBE (300 eV, lengths × 1.008). Lengths, charges and moments are r²SCAN's. A route is a chain of hops that carries Si on without end, at least partly along the named direction, and its migration barrier is its highest point over that defect's lowest form. A guest and its vacancy or extra atom travel together, within about half the cell's width, so routes on which they part are left out. Each activation energy counts from the lowest state in its own cell, so where the boundary binds the mover it can have a higher one than the crystal and still carry more. An activation energy adds the cost of forming that defect from the lowest state of Si in the same cell, with the host's atoms taken from or given to the perfect crystal.", "known_errors": "In random cases without a gap, a second search, twice as hard and on another potential, changed the easiest direction's value by 0.03 eV on average (2% of the mean value), and by over 0.1 eV in 4 of 32, and the other direction's by 0.02 eV on average (1% of the mean value), and by over 0.1 eV in 3 of 32. In tests, mostly of metals' grain boundaries, a new search in a cell of about twice the area changed the easiest direction's value by 0.15 eV on average (8% of the mean value), and by over 0.1 eV in 7 of 12, and the other direction's by 0.13 eV on average (6% of the mean value), and by over 0.1 eV in 3 of 11. One ordered boundary or interface at 0 K isn't a real one, which is more disordered and has many routes.", "lab_check": "This sort missed its lab check, of activation energies in metals. Differences between guests in one metal were off by 0.41 eV, or 148% of their measured size. Differences between metals' self-diffusion were off by 0.50 eV, or 54% of their measured size. Most guests' measurements are of the triple product, which includes segregation, and were compared with the route's top over the guest in the perfect crystal. The median of three of our higher-energy boundaries stood for a polycrystal. Each was taken in its easiest direction, though a real polycrystal needs the harder ones too.", "clean_boundary": {"method": "r²SCAN", "crystal": "bcc", "sigma": 5, "disorientation_deg": 36.87, "energy_J_m2": 2.16, "excess_volume_A": 0.24, "work_of_separation_J_m2": 4.6, "roomiest_hole_radius_A": 2.07, "roomiest_hole_radius_in_the_bulk_A": 1.76, "repeat_in_coincidence_cells": 4, "found_by": "A search of 8,089 trials on interatomic potentials, ranked by the learned PET-MAD, varied the grains' slide, the boundary's number of atoms and its repeat, at the crystal's composition. r²SCAN relaxed the lowest candidates, and this is the lowest of those that ended soundly, or the simplest that ties with it. Another form lies within 3% of its energy."}, "doubts": ["Some of these results are doubtful; see the notes after them."], "in_the_perfect_crystal": [{"defect": "Si on a site", "searched": {"PET-MAD": {"starts": 5, "forms": 1}, "r²SCAN": {"forms": 1}}, "forms": [{"form": "A", "Si": {"neighbours_A": {"Mo": [2.73, 2.74, 2.74, 2.74, 2.74, 2.74, 2.74, 2.74, 3.11, 3.11, 3.11, 3.11, 3.11, 3.11]}, "next_atom_beyond_those_A": 4.46, "Voronoi_volume_A3": 15.6, "from_the_nearest_Mo_site_A": 0.0, "Bader_charge_e": -0.56}, "over_the_lowest_form_eV": {"r²SCAN": 0.0}}], "lowest_form_over_the_lowest_state_of_Si_here_eV": {"r²SCAN": 0.0, "PBEsol": 0.0, "RPBE": 0.0}}, {"defect": "Si in place of Mo, with one Mo vacancy", "searched": {"PET-MAD": {"starts": 25, "forms": 6, "paths": 15}, "r²SCAN": {"forms": 2, "paths": 2}}, "forms": [{"form": "A", "Si": {"neighbours_A": {"Mo": [2.7, 2.7, 2.7, 2.76, 2.76, 2.76, 2.83, 3.02, 3.02, 3.02, 3.18, 3.18, 3.18]}, "next_atom_beyond_those_A": 4.35, "Voronoi_volume_A3": 17.2, "from_the_nearest_Mo_site_A": 0.11, "Bader_charge_e": -0.55}, "emptiest_Mo_site_before_it_was_emptied": {"neighbours_A": {"Mo": [2.73, 2.73, 2.73, 2.73, 2.73, 2.73, 2.73, 2.73, 3.15, 3.15, 3.15, 3.15, 3.15, 3.15]}, "next_atom_beyond_those_A": 4.46, "Voronoi_volume_A3": 15.6}, "nearest_atom_to_that_site_now_A": 2.62, "Si_to_that_A": 2.62, "over_the_lowest_form_eV": {"r²SCAN": 0.0}}, {"form": "B", "Si": {"neighbours_A": {"Mo": [2.72, 2.72, 2.72, 2.72, 2.74, 2.74, 2.74, 2.74, 3.1, 3.1, 3.1, 3.1, 3.13]}, "next_atom_beyond_those_A": 4.42, "Voronoi_volume_A3": 15.8, "from_the_nearest_Mo_site_A": 0.01, "Bader_charge_e": -0.62}, "emptiest_Mo_site_before_it_was_emptied": {"neighbours_A": {"Mo": [2.73, 2.73, 2.73, 2.73, 2.73, 2.73, 2.73, 2.73, 3.15, 3.15, 3.15, 3.15, 3.15, 3.15]}, "next_atom_beyond_those_A": 4.46, "Voronoi_volume_A3": 15.6}, "nearest_atom_to_that_site_now_A": 2.71, "Si_to_that_A": 3.14, "over_the_lowest_form_eV": {"r²SCAN": 0.19}}], "lowest_form_over_the_lowest_state_of_Si_here_eV": {"r²SCAN": 2.87, "PBEsol": 2.83, "RPBE": 2.6}, "main_hops": [{"hop": 1, "between_forms": ["A", "A"], "atoms_that_move_A": [["Si", 2.51]], "Si_at_the_top": {"neighbours_A": {"Mo": [2.61, 2.61, 2.61, 2.61, 2.61, 2.61]}, "next_atom_beyond_those_A": 3.41, "Voronoi_volume_A3": 18.9, "Bader_charge_e": -0.37}, "top_over_its_two_ends_eV": {"r²SCAN": [0.58, 0.58]}, "top_over_the_lowest_form_eV": {"r²SCAN": 0.58}}, {"hop": 2, "between_forms": ["A", "B"], "atoms_that_move_A": [["Mo", 2.66]], "Mo_at_the_top": {"neighbours_A": {"Mo": [2.62, 2.62, 2.69, 2.72, 2.72], "Si": [2.66]}, "next_atom_beyond_those_A": 3.2, "Voronoi_volume_A3": 19.2, "Bader_charge_e": 0.17}, "top_over_its_two_ends_eV": {"r²SCAN": [1.37, 1.17]}, "top_over_the_lowest_form_eV": {"r²SCAN": 1.37}}], "lowest_route_in_any_direction": {"hops_in_a_repeat": 5, "repeat_A": 2.74, "highest_hop": 2, "migration_barrier_eV": {"r²SCAN": 1.37, "PBEsol": 1.24, "RPBE": 1.19}}}, {"defect": "Si as an interstitial, or on a site beside an interstitial Mo atom", "not_calculated": "The learned potential put this defect's forms, and any routes that it found, over 1 eV above another's."}], "at_the_boundary": [{"defect": "Si on a site", "searched": {"PET-MAD": {"starts": 43, "forms": 30}, "r²SCAN": {"forms": 3}}, "forms": [{"form": "A", "Si": {"height_A": 0.61, "neighbours_A": {"Mo": [2.48, 2.52, 2.53, 2.53, 2.53, 2.58, 2.62, 2.63, 2.8, 2.85]}, "next_atom_beyond_those_A": 3.96, "Voronoi_volume_A3": 13.2, "from_the_nearest_Mo_site_A": 0.57, "Bader_charge_e": -0.65}, "host_atoms_well_off_their_sites": 1, "over_the_lowest_form_eV": {"r²SCAN": 0.0}}, {"form": "B", "Si": {"height_A": 0.6, "neighbours_A": {"Mo": [2.48, 2.52, 2.52, 2.53, 2.54, 2.57, 2.62, 2.64, 2.8, 2.85]}, "next_atom_beyond_those_A": 3.95, "Voronoi_volume_A3": 13.2, "from_the_nearest_Mo_site_A": 1.12, "Bader_charge_e": -0.65}, "host_atoms_well_off_their_sites": 2, "over_the_lowest_form_eV": {"r²SCAN": 0.04}}], "lowest_form_over_the_lowest_state_of_Si_here_eV": {"r²SCAN": 0.0, "PBEsol": 0.0, "RPBE": 0.0}}, {"defect": "Si in place of Mo, with one Mo vacancy", "searched": {"PET-MAD": {"starts": 329, "forms": 388, "paths": 539}, "r²SCAN": {"forms": 59, "paths": 32, "further_tops_looked_at": 15}}, "forms": [{"form": "A", "Si": {"height_A": 1.07, "neighbours_A": {"Mo": [2.58, 2.59, 2.59, 2.61, 2.69, 2.76, 2.78, 2.84, 2.87, 3.0]}, "next_atom_beyond_those_A": 3.4, "Voronoi_volume_A3": 15.4, "from_the_nearest_Mo_site_A": 0.46, "Bader_charge_e": -0.7}, "emptiest_Mo_site_before_it_was_emptied": {"height_A": 0.29, "neighbours_A": {"Mo": [2.51, 2.57, 2.59, 2.64, 2.72, 2.76, 2.78, 2.94, 3.03]}, "next_atom_beyond_those_A": 3.26, "Voronoi_volume_A3": 15.8}, "nearest_atom_to_that_site_now_A": 1.5, "Si_to_that_A": 3.32, "host_atoms_well_off_their_sites": 2, "over_the_lowest_form_eV": {"r²SCAN": 0.0}}, {"form": "B", "Si": {"height_A": 1.06, "neighbours_A": {"Mo": [2.58, 2.58, 2.59, 2.61, 2.7, 2.75, 2.79, 2.84, 2.88, 3.0]}, "next_atom_beyond_those_A": 3.38, "Voronoi_volume_A3": 15.4, "from_the_nearest_Mo_site_A": 0.5, "Bader_charge_e": -0.7}, "emptiest_Mo_site_before_it_was_emptied": {"height_A": 0.29, "neighbours_A": {"Mo": [2.51, 2.57, 2.59, 2.64, 2.72, 2.76, 2.78, 2.94, 3.03]}, "next_atom_beyond_those_A": 3.26, "Voronoi_volume_A3": 15.8}, "nearest_atom_to_that_site_now_A": 1.37, "Si_to_that_A": 5.52, "host_atoms_well_off_their_sites": 3, "over_the_lowest_form_eV": {"r²SCAN": 0.01}}, {"form": "C", "Si": {"height_A": 1.06, "neighbours_A": {"Mo": [2.58, 2.58, 2.59, 2.61, 2.7, 2.76, 2.79, 2.84, 2.88, 3.0]}, "next_atom_beyond_those_A": 3.38, "Voronoi_volume_A3": 15.4, "from_the_nearest_Mo_site_A": 0.48, "Bader_charge_e": -0.7}, "emptiest_Mo_site_before_it_was_emptied": {"height_A": 0.29, "neighbours_A": {"Mo": [2.51, 2.57, 2.59, 2.64, 2.72, 2.76, 2.78, 2.94, 3.03]}, "next_atom_beyond_those_A": 3.26, "Voronoi_volume_A3": 15.8}, "nearest_atom_to_that_site_now_A": 1.48, "Si_to_that_A": 5.6, "host_atoms_well_off_their_sites": 3, "over_the_lowest_form_eV": {"r²SCAN": 0.02}}, {"form": "D", "Si": {"height_A": 0.46, "neighbours_A": {"Mo": [2.51, 2.52, 2.54, 2.55, 2.61, 2.62, 2.64, 2.69, 2.88]}, "next_atom_beyond_those_A": 3.87, "Voronoi_volume_A3": 15.1, "from_the_nearest_Mo_site_A": 1.11, "Bader_charge_e": -0.6}, "emptiest_Mo_site_before_it_was_emptied": {"height_A": 1.04, "neighbours_A": {"Mo": [2.57, 2.63, 2.65, 2.65, 2.69, 2.79, 2.83, 3.03, 3.06, 3.11, 3.13, 3.17, 3.32]}, "next_atom_beyond_those_A": 4.13, "Voronoi_volume_A3": 15.8}, "nearest_atom_to_that_site_now_A": 2.38, "Si_to_that_A": 2.38, "host_atoms_well_off_their_sites": 3, "over_the_lowest_form_eV": {"r²SCAN": 0.62}}, {"form": "E", "Si": {"height_A": 0.81, "neighbours_A": {"Mo": [2.51, 2.51, 2.56, 2.58, 2.59, 2.59, 2.71, 2.72, 2.99]}, "next_atom_beyond_those_A": 3.86, "Voronoi_volume_A3": 15.5, "from_the_nearest_Mo_site_A": 0.85, "Bader_charge_e": -0.6}, "emptiest_Mo_site_before_it_was_emptied": {"height_A": 2.48, "neighbours_A": {"Mo": [2.62, 2.63, 2.64, 2.64, 2.72, 2.72, 2.79, 2.8, 3.05, 3.08, 3.1, 3.13, 3.18]}, "next_atom_beyond_those_A": 4.33, "Voronoi_volume_A3": 15.2}, "nearest_atom_to_that_site_now_A": 2.33, "Si_to_that_A": 2.33, "over_the_lowest_form_eV": {"r²SCAN": 0.94}}, {"form": "F", "Si": {"height_A": 0.36, "neighbours_A": {"Mo": [2.55, 2.55, 2.56, 2.65, 2.67, 2.71, 2.83, 2.86, 3.11, 3.16, 3.2]}, "next_atom_beyond_those_A": 3.74, "Voronoi_volume_A3": 15.7, "from_the_nearest_Mo_site_A": 1.42, "Bader_charge_e": -0.65}, "emptiest_Mo_site_before_it_was_emptied": {"height_A": 1.48, "neighbours_A": {"Mo": [2.7, 2.71, 2.72, 2.8, 2.8, 2.82, 2.87, 3.15, 3.2, 3.26, 3.27, 3.29, 3.33, 3.33]}, "next_atom_beyond_those_A": 3.55, "Voronoi_volume_A3": 17.6}, "nearest_atom_to_that_site_now_A": 1.42, "Si_to_that_A": 1.42, "host_atoms_well_off_their_sites": 3, "over_the_lowest_form_eV": {"r²SCAN": 1.03}}, {"form": "G", "Si": {"height_A": 0.59, "neighbours_A": {"Mo": [2.47, 2.48, 2.5, 2.52, 2.54, 2.59, 2.62, 2.74, 2.8]}, "next_atom_beyond_those_A": 3.89, "Voronoi_volume_A3": 14.0, "from_the_nearest_Mo_site_A": 0.54, "Bader_charge_e": -0.63}, "emptiest_Mo_site_before_it_was_emptied": {"height_A": 1.04, "neighbours_A": {"Mo": [2.57, 2.63, 2.65, 2.65, 2.69, 2.79, 2.83, 3.03, 3.06, 3.11, 3.13, 3.17, 3.32]}, "next_atom_beyond_those_A": 4.13, "Voronoi_volume_A3": 15.8}, "nearest_atom_to_that_site_now_A": 2.43, "Si_to_that_A": 2.59, "over_the_lowest_form_eV": {"r²SCAN": 1.07}}, {"form": "H", "Si": {"height_A": 0.59, "neighbours_A": {"Mo": [2.47, 2.49, 2.51, 2.52, 2.53, 2.59, 2.63, 2.74, 2.8]}, "next_atom_beyond_those_A": 3.88, "Voronoi_volume_A3": 14.1, "from_the_nearest_Mo_site_A": 1.13, "Bader_charge_e": -0.63}, "emptiest_Mo_site_before_it_was_emptied": {"height_A": 1.04, "neighbours_A": {"Mo": [2.57, 2.63, 2.65, 2.65, 2.69, 2.79, 2.83, 3.03, 3.06, 3.11, 3.13, 3.17, 3.32]}, "next_atom_beyond_those_A": 4.13, "Voronoi_volume_A3": 15.8}, "nearest_atom_to_that_site_now_A": 2.45, "Si_to_that_A": 2.59, "host_atoms_well_off_their_sites": 2, "over_the_lowest_form_eV": {"r²SCAN": 1.09}}, {"form": "I", "Si": {"height_A": 1.09, "neighbours_A": {"Mo": [2.57, 2.58, 2.58, 2.59, 2.61, 2.64, 2.64, 2.78, 3.12, 3.12, 3.2]}, "next_atom_beyond_those_A": 3.73, "Voronoi_volume_A3": 14.7, "from_the_nearest_Mo_site_A": 0.25, "Bader_charge_e": -0.74}, "emptiest_Mo_site_before_it_was_emptied": {"height_A": 2.37, "neighbours_A": {"Mo": [2.58, 2.67, 2.7, 2.71, 2.72, 2.75, 2.77, 3.0, 3.08, 3.09, 3.1, 3.11, 3.22]}, "next_atom_beyond_those_A": 4.1, "Voronoi_volume_A3": 15.8}, "nearest_atom_to_that_site_now_A": 2.11, "Si_to_that_A": 3.26, "over_the_lowest_form_eV": {"r²SCAN": 1.66}}, {"form": "J", "Si": {"height_A": 1.08, "neighbours_A": {"Mo": [2.52, 2.54, 2.66, 2.67, 2.71, 2.73, 2.85, 2.97, 3.01]}, "next_atom_beyond_those_A": 3.63, "Voronoi_volume_A3": 18.4, "from_the_nearest_Mo_site_A": 0.85, "Bader_charge_e": -0.54}, "emptiest_Mo_site_before_it_was_emptied": {"height_A": 1.41, "neighbours_A": {"Mo": [2.7, 2.77, 2.8, 2.8, 2.84, 2.9, 3.04, 3.09, 3.15, 3.26, 3.27, 3.29, 3.3, 3.33, 3.34]}, "next_atom_beyond_those_A": 4.37, "Voronoi_volume_A3": 18.1}, "nearest_atom_to_that_site_now_A": 1.96, "Si_to_that_A": 1.96, "over_the_lowest_form_eV": {"r²SCAN": 2.05}}], "main_hops": [{"hop": 1, "between_forms": ["one that isn't listed", "one that isn't listed"], "atoms_that_move_A": [["Si", 2.89], ["Mo", 1.21]], "Si_at_the_top": {"height_A": 0.75, "neighbours_A": {"Mo": [2.4, 2.45, 2.57, 2.57, 2.67, 2.83, 2.98]}, "next_atom_beyond_those_A": 3.18, "Voronoi_volume_A3": 17.3, "Bader_charge_e": -0.44}, "top_over_the_lowest_form_eV": {"r²SCAN": 1.63}}, {"hop": 2, "between_forms": ["G", "one that isn't listed"], "atoms_that_move_A": [["Si", 2.8], ["Mo", 1.08]], "Si_at_the_top": {"height_A": 0.89, "neighbours_A": {"Mo": [2.42, 2.51, 2.52, 2.58, 2.67, 2.9, 2.98, 2.99]}, "next_atom_beyond_those_A": 3.29, "Voronoi_volume_A3": 17.2, "Bader_charge_e": -0.44}, "top_over_the_lowest_form_eV": {"r²SCAN": 1.64}}, {"hop": 3, "between_forms": ["A", "G"], "atoms_that_move_A": [["Si", 2.85], ["Mo", 1.04]], "Si_at_the_top": {"height_A": 0.89, "neighbours_A": {"Mo": [2.42, 2.5, 2.52, 2.58, 2.67, 2.9, 2.98, 2.99]}, "next_atom_beyond_those_A": 3.28, "Voronoi_volume_A3": 17.2, "Bader_charge_e": -0.44}, "top_over_its_two_ends_eV": {"r²SCAN": [1.64, 0.58]}, "top_over_the_lowest_form_eV": {"r²SCAN": 1.64}}, {"hop": 4, "between_forms": ["D", "H"], "atoms_that_move_A": [["Mo", 2.31]], "Mo_at_the_top": {"height_A": 0.06, "neighbours_A": {"Si": [2.49], "Mo": [2.57, 2.59, 2.69, 2.7]}, "next_atom_beyond_those_A": 3.06, "Voronoi_volume_A3": 18.4, "Bader_charge_e": 0.08}, "top_over_its_two_ends_eV": {"r²SCAN": [1.04, 0.57]}, "top_over_the_lowest_form_eV": {"r²SCAN": 1.66}}, {"hop": 5, "between_forms": ["one that isn't listed", "I"], "atoms_that_move_A": [["Mo", 2.56]], "Mo_at_the_top": {"height_A": 1.85, "neighbours_A": {"Mo": [2.57, 2.58, 2.72, 2.76, 2.8, 2.83], "Si": [2.87]}, "next_atom_beyond_those_A": 3.24, "Voronoi_volume_A3": 19.1, "Bader_charge_e": 0.1}, "top_over_the_lowest_form_eV": {"r²SCAN": 2.72}}, {"hop": 6, "between_forms": ["one that isn't listed", "J"], "atoms_that_move_A": [["Mo", 2.86]], "Mo_at_the_top": {"height_A": 1.15, "neighbours_A": {"Mo": [2.51, 2.61, 2.68, 2.68, 2.97, 3.0, 3.01, 3.11], "Si": [2.74]}, "next_atom_beyond_those_A": 3.48, "Voronoi_volume_A3": 19.0, "Bader_charge_e": 0.1}, "top_over_the_lowest_form_eV": {"r²SCAN": 2.72}}, {"hop": 7, "between_forms": ["F", "E"], "atoms_that_move_A": [["Mo", 2.8], ["Si", 2.22], ["Mo", 1.79], ["Mo", 1.05], ["Mo", 0.97]], "Si_at_the_top": {"height_A": 0.16, "neighbours_A": {"Mo": [2.39, 2.42, 2.55, 2.6, 2.63, 2.72, 2.81, 2.92, 2.94]}, "next_atom_beyond_those_A": 3.58, "Voronoi_volume_A3": 15.0, "Bader_charge_e": -0.62}, "top_over_its_two_ends_eV": {"r²SCAN": [1.7, 1.79]}, "top_over_the_lowest_form_eV": {"r²SCAN": 2.73}}, {"hop": 8, "between_forms": ["J", "I"], "atoms_that_move_A": [["Mo", 2.69]], "Mo_at_the_top": {"height_A": 1.73, "neighbours_A": {"Mo": [2.55, 2.68, 2.79, 2.81, 2.83], "Si": [2.74]}, "next_atom_beyond_those_A": 3.19, "Voronoi_volume_A3": 20.0, "Bader_charge_e": 0.18}, "top_over_its_two_ends_eV": {"r²SCAN": [0.72, 1.11]}, "top_over_the_lowest_form_eV": {"r²SCAN": 2.77}}], "lowest_route_along_[001]": {"highest_hop": 4, "migration_barrier_eV": {"r²SCAN": 1.66, "PBEsol": 1.64, "RPBE": 1.51}}, "lowest_route_along_[1-20]": {"highest_hop": 8, "migration_barrier_eV": {"r²SCAN": 2.77, "PBEsol": 2.74, "RPBE": 2.56}}}, {"defect": "Si as an interstitial, or on a site beside an interstitial Mo atom", "searched": {"PET-MAD": {"starts": 344, "forms": 162, "paths": 1819}, "r²SCAN": {"forms": 22, "paths": 19, "further_tops_looked_at": 32}}, "forms": [{"form": "A", "Si": {"height_A": 0.61, "neighbours_A": {"Mo": [2.46, 2.49, 2.51, 2.52, 2.57, 2.58, 2.59, 2.6, 2.8, 3.01]}, "next_atom_beyond_those_A": 3.6, "Voronoi_volume_A3": 13.2, "from_the_nearest_Mo_site_A": 0.74, "Bader_charge_e": -0.64}, "Mo_atom_farthest_off_a_site": {"height_A": 0.07, "neighbours_A": {"Mo": [2.29, 2.56, 2.57, 2.69], "Si": [2.46]}, "next_atom_beyond_those_A": 3.0, "Voronoi_volume_A3": 15.7, "from_the_nearest_Mo_site_A": 1.61}, "Si_to_that_A": 2.46, "host_atoms_well_off_their_sites": 1, "over_the_lowest_form_eV": {"r²SCAN": 0.0}}, {"form": "B", "Si": {"height_A": 0.6, "neighbours_A": {"Mo": [2.45, 2.49, 2.51, 2.52, 2.58, 2.59, 2.59, 2.6, 2.8, 3.01]}, "next_atom_beyond_those_A": 3.61, "Voronoi_volume_A3": 13.2, "from_the_nearest_Mo_site_A": 0.92, "Bader_charge_e": -0.64}, "Mo_atom_farthest_off_a_site": {"height_A": 0.07, "neighbours_A": {"Mo": [2.28, 2.56, 2.57, 2.69], "Si": [2.45]}, "next_atom_beyond_those_A": 3.0, "Voronoi_volume_A3": 15.7, "from_the_nearest_Mo_site_A": 1.57}, "Si_to_that_A": 2.45, "host_atoms_well_off_their_sites": 1, "over_the_lowest_form_eV": {"r²SCAN": 0.04}}, {"form": "C", "Si": {"height_A": 2.32, "neighbours_A": {"Mo": [2.31, 2.39, 2.41, 2.65, 2.68, 2.69, 2.69, 2.71, 2.79]}, "next_atom_beyond_those_A": 3.29, "Voronoi_volume_A3": 13.4, "from_the_nearest_Mo_site_A": 0.86, "Bader_charge_e": -0.47}, "Mo_atom_farthest_off_a_site": {"height_A": 0.13, "neighbours_A": {"Si": [2.31], "Mo": [2.55, 2.55, 2.56]}, "next_atom_beyond_those_A": 2.87, "Voronoi_volume_A3": 15.9, "from_the_nearest_Mo_site_A": 1.46}, "Si_to_that_A": 2.31, "host_atoms_well_off_their_sites": 1, "over_the_lowest_form_eV": {"r²SCAN": 0.08}}, {"form": "D", "Si": {"height_A": 0.0, "neighbours_A": {"Mo": [2.31, 2.31, 2.49, 2.49, 2.69, 2.69, 2.82, 2.82]}, "next_atom_beyond_those_A": 2.99, "Voronoi_volume_A3": 13.6, "from_the_nearest_Mo_site_A": 1.78, "Bader_charge_e": -0.4}, "over_the_lowest_form_eV": {"r²SCAN": 0.1}}, {"form": "E", "Si": {"height_A": 1.08, "neighbours_A": {"Mo": [2.34, 2.35, 2.39, 2.39, 2.45, 2.46, 2.46, 2.69, 2.85]}, "next_atom_beyond_those_A": 3.76, "Voronoi_volume_A3": 11.8, "from_the_nearest_Mo_site_A": 1.55, "Bader_charge_e": -0.61}, "host_atoms_well_off_their_sites": 1, "over_the_lowest_form_eV": {"r²SCAN": 0.32}}, {"form": "F", "Si": {"height_A": 1.0, "neighbours_A": {"Mo": [2.33, 2.33, 2.46, 2.49, 2.52, 2.58, 2.59, 2.79]}, "next_atom_beyond_those_A": 3.65, "Voronoi_volume_A3": 13.2, "from_the_nearest_Mo_site_A": 1.7, "Bader_charge_e": -0.56}, "over_the_lowest_form_eV": {"r²SCAN": 0.75}}, {"form": "G", "Si": {"height_A": 0.02, "neighbours_A": {"Mo": [2.31, 2.42, 2.44, 2.55, 2.56, 2.76, 2.85, 2.92]}, "next_atom_beyond_those_A": 3.1, "Voronoi_volume_A3": 15.0, "from_the_nearest_Mo_site_A": 1.56, "Bader_charge_e": -0.41}, "host_atoms_well_off_their_sites": 1, "over_the_lowest_form_eV": {"r²SCAN": 0.92}}, {"form": "H", "Si": {"height_A": 1.13, "neighbours_A": {"Mo": [2.58, 2.62, 2.65, 2.67, 2.68, 2.69, 2.69, 2.9, 2.92, 3.1, 3.19, 3.2, 3.31]}, "next_atom_beyond_those_A": 4.25, "Voronoi_volume_A3": 15.2, "from_the_nearest_Mo_site_A": 0.17, "Bader_charge_e": -0.6}, "Mo_atom_farthest_off_a_site": {"height_A": 0.09, "neighbours_A": {"Mo": [2.25, 2.55, 2.57, 2.59, 2.59]}, "next_atom_beyond_those_A": 2.99, "Voronoi_volume_A3": 15.8, "from_the_nearest_Mo_site_A": 1.45}, "Si_to_that_A": 4.3, "host_atoms_well_off_their_sites": 2, "over_the_lowest_form_eV": {"r²SCAN": 1.72}}, {"form": "I", "Si": {"height_A": 1.18, "neighbours_A": {"Mo": [2.57, 2.61, 2.65, 2.67, 2.68, 2.73, 2.73, 2.74, 2.98, 3.06, 3.14]}, "next_atom_beyond_those_A": 3.32, "Voronoi_volume_A3": 15.3, "from_the_nearest_Mo_site_A": 0.2, "Bader_charge_e": -0.58}, "Mo_atom_farthest_off_a_site": {"height_A": 0.0, "neighbours_A": {"Mo": [2.32, 2.48, 2.52, 2.61, 2.69, 2.91]}, "next_atom_beyond_those_A": 3.02, "Voronoi_volume_A3": 15.8, "from_the_nearest_Mo_site_A": 1.69}, "Si_to_that_A": 3.56, "host_atoms_well_off_their_sites": 1, "over_the_lowest_form_eV": {"r²SCAN": 1.87}}], "main_hops": [{"hop": 1, "between_forms": ["one that isn't listed", "F"], "atoms_that_move_A": [["Si", 1.3], ["Mo", 0.85], ["Mo", 0.84], ["Mo", 0.84]], "Si_at_the_top": {"height_A": 0.57, "neighbours_A": {"Mo": [2.32, 2.39, 2.41, 2.51, 2.54, 2.56, 2.58]}, "next_atom_beyond_those_A": 3.32, "Voronoi_volume_A3": 13.9, "Bader_charge_e": -0.46}, "top_over_the_lowest_form_eV": {"r²SCAN": 0.85}}, {"hop": 2, "between_forms": ["one that isn't listed", "one that isn't listed"], "atoms_that_move_A": [["Si", 1.32], ["Mo", 0.93], ["Mo", 0.9], ["Mo", 0.85], ["Mo", 0.85], ["Mo", 0.82]], "Si_at_the_top": {"height_A": 0.64, "neighbours_A": {"Mo": [2.32, 2.38, 2.42, 2.5, 2.52, 2.54, 2.6]}, "next_atom_beyond_those_A": 3.23, "Voronoi_volume_A3": 13.8, "Bader_charge_e": -0.49}, "top_over_the_lowest_form_eV": {"r²SCAN": 0.85}}, {"hop": 3, "between_forms": ["one that isn't listed", "one that isn't listed"], "atoms_that_move_A": [["Si", 2.6], ["Mo", 1.18]], "Si_at_the_top": {"height_A": 0.31, "neighbours_A": {"Mo": [2.32, 2.39, 2.41, 2.43, 2.51]}, "next_atom_beyond_those_A": 2.87, "Voronoi_volume_A3": 14.8, "Bader_charge_e": -0.33}, "top_over_the_lowest_form_eV": {"r²SCAN": 0.87}}, {"hop": 4, "between_forms": ["F", "D"], "atoms_that_move_A": [["Si", 2.61], ["Mo", 1.18]], "Si_at_the_top": {"height_A": 0.54, "neighbours_A": {"Mo": [2.32, 2.38, 2.42, 2.5, 2.54, 2.56, 2.6]}, "next_atom_beyond_those_A": 3.3, "Voronoi_volume_A3": 13.9, "Bader_charge_e": -0.44}, "top_over_its_two_ends_eV": {"r²SCAN": [0.16, 0.81]}, "top_over_the_lowest_form_eV": {"r²SCAN": 0.91}}, {"hop": 5, "between_forms": ["E", "G"], "atoms_that_move_A": [["Si", 2.36], ["Mo", 1.03]], "Si_at_the_top": {"height_A": 0.79, "neighbours_A": {"Mo": [2.32, 2.32, 2.36, 2.37, 2.44]}, "next_atom_beyond_those_A": 3.1, "Voronoi_volume_A3": 15.1, "Bader_charge_e": -0.28}, "top_over_its_two_ends_eV": {"r²SCAN": [2.0, 1.39]}, "top_over_the_lowest_form_eV": {"r²SCAN": 2.32}}, {"hop": 6, "between_forms": ["H", "I"], "atoms_that_move_A": [["Mo", 2.85], ["Mo", 2.27], ["Mo", 2.05]], "Mo_at_the_top": {"height_A": 0.58, "neighbours_A": {"Mo": [2.34, 2.49, 2.51, 2.58, 2.69, 2.95]}, "next_atom_beyond_those_A": 3.03, "Voronoi_volume_A3": 15.5, "Bader_charge_e": -0.03}, "top_over_its_two_ends_eV": {"r²SCAN": [1.06, 0.9]}, "top_over_the_lowest_form_eV": {"r²SCAN": 2.78}}], "lowest_route_along_[001]": {"hops_in_a_repeat": 8, "repeat_A": {"[001]": 12.6, "[1-20]": 0.0}, "highest_hop": 4, "migration_barrier_eV": {"r²SCAN": 0.91, "PBEsol": 0.77, "RPBE": 0.76}}, "lowest_route_along_[1-20]": {"hops_in_a_repeat": 13, "repeat_A": {"[001]": 0.0, "[1-20]": 7.05}, "highest_hop": 6, "migration_barrier_eV": {"r²SCAN": 2.78, "PBEsol": 2.59, "RPBE": 2.54}}}], "result": {"in the perfect crystal": {"carried_in_r²SCAN_by": "Si in place of Mo, with one Mo vacancy", "activation_energy_eV": {"r²SCAN": 4.24, "PBEsol": 4.07, "RPBE": 3.79}}, "along [001]": {"carried_in_r²SCAN_by": "Si as an interstitial, or on a site beside an interstitial Mo atom", "activation_energy_eV": {"r²SCAN": 2.48, "PBEsol": 2.42, "RPBE": 2.29}}, "along [1-20]": {"carried_in_r²SCAN_by": "Si in place of Mo, with one Mo vacancy", "activation_energy_eV": {"r²SCAN": 3.96, "PBEsol": 3.9, "RPBE": 3.66}}, "segregation_energy_eV_negative_if_bound": {"r²SCAN": -1.4, "PBEsol": -1.27, "RPBE": -1.35}, "easiest_top_over_the_lowest_state_in_the_perfect_crystal_eV": {"r²SCAN": 1.08, "PBEsol": 1.15, "RPBE": 0.94}, "easiest_direction_less_the_perfect_crystal_eV": {"r²SCAN": -1.76, "PBEsol": -1.65, "RPBE": -1.49}, "agreement": "The methods agree on the sign. In r²SCAN, PBEsol and RPBE the activation energy is lower along the boundary. They span 0.27 eV, or 15% of the largest.", "with_the_segregation_energy_counted": {"about": "That difference plus the segregation energy is the change in the activation energy of the flux of Si, while it's dilute and in equilibrium with the perfect crystal. A strongly bound one soon fills its sites, and then gains less.", "easiest_direction_less_the_perfect_crystal_eV": {"r²SCAN": -3.16, "PBEsol": -2.92, "RPBE": -2.84}, "agreement": "The methods agree on the sign. In r²SCAN, PBEsol and RPBE that flux has a lower activation energy along the boundary. They span 0.32 eV, or 10% of the largest."}, "log10_rates": {"about": "The common logarithm of (kT/h) exp(−E/kT), per second, with that activation energy as E. The prefactor is assumed, and entropies and correlation are left out, so it may be off by a few powers of ten.", "at_100_C": {"easiest direction": {"r²SCAN": -20.6, "PBEsol": -19.8, "RPBE": -18.0, "spread": 2.6}, "perfect crystal": {"r²SCAN": -44.4, "PBEsol": -42.1, "RPBE": -38.3, "spread": 6.1}}, "at_400_C": {"easiest direction": {"r²SCAN": -5.4, "PBEsol": -5.0, "RPBE": -4.0, "spread": 1.4}, "perfect crystal": {"r²SCAN": -18.6, "PBEsol": -17.3, "RPBE": -15.2, "spread": 3.4}}}}, "structures": {"of": "Si as an interstitial, or on a site beside an interstitial Mo atom, at the boundary, relaxed in r²SCAN", "cell_A": [[12.6031, 0.0, 0.0], [0.0, 7.0453, 0.0], [0.0, 0.0, 26.1918]], "boundary_at_z_A": 13.1, "symbols": "Mo Mo Mo Mo Mo Mo Mo Mo Mo Mo Mo Mo Mo Mo Mo Mo Mo Mo Mo Mo Mo Mo Mo Mo Mo Mo Mo Mo Mo Mo Mo Mo Mo Mo Mo Mo Mo Mo Mo Mo Mo Mo Mo Mo Mo Mo Mo Mo Mo Mo Mo Mo Mo Mo Mo Mo Mo Mo Mo Mo Mo Mo Mo Mo Mo Mo Mo Mo Mo Mo Mo Mo Mo Mo Mo Mo Mo Mo Mo Mo Mo Mo Mo Mo Mo Mo Mo Mo Mo Mo Mo Mo Mo Mo Mo Mo Mo Mo Mo Mo Mo Mo Mo Mo Mo Mo Mo Mo Mo Mo Mo Mo Mo Mo Mo Mo Mo Mo Mo Mo Mo Mo Mo Mo Mo Mo Mo Mo Mo Mo Mo Mo Mo Mo Mo Mo Mo Mo Mo Mo Mo Mo Mo Mo Mo Mo Si", "lowest_form_A": [[9.45, 1.68, 0.0], [4.4, 1.76, 0.13], [6.96, 1.77, 0.29], [11.81, 4.15, 1.01], [2.4, 4.18, 1.03], [8.64, 4.18, 1.04], [5.54, 4.22, 1.05], [0.78, 6.44, 1.41], [10.29, 6.4, 1.43], [3.93, 6.38, 1.48], [7.13, 6.35, 1.51], [11.78, 6.35, 24.68], [2.38, 6.38, 24.72], [8.61, 6.4, 24.76], [5.52, 6.44, 24.79], [0.76, 4.22, 25.15], [10.26, 4.18, 25.15], [3.9, 4.18, 25.16], [7.09, 4.15, 25.18], [11.94, 1.77, 25.9], [1.9, 1.76, 26.06], [11.81, 1.42, 2.26], [2.43, 1.4, 2.35], [8.66, 1.39, 2.45], [5.54, 1.38, 2.48], [0.81, 3.52, 3.0], [10.24, 3.52, 3.03], [3.98, 3.53, 3.05], [7.1, 3.53, 3.08], [11.83, 5.67, 3.64], [2.38, 5.66, 3.67], [8.68, 5.65, 3.72], [5.53, 5.65, 3.73], [0.8, 0.69, 4.37], [10.25, 0.69, 4.4], [3.96, 0.69, 4.42], [7.1, 0.69, 4.46], [11.82, 2.83, 5.08], [2.38, 2.83, 5.1], [8.67, 2.83, 5.16], [5.54, 2.84, 5.18], [0.8, 4.92, 5.75], [10.24, 4.93, 5.8], [3.96, 4.94, 5.82], [7.1, 4.93, 5.86], [11.82, 7.04, 6.45], [2.38, -0.01, 6.47], [8.67, 7.04, 6.56], [5.54, -0.01, 6.57], [0.8, 2.12, 7.15], [10.22, 2.11, 7.21], [3.98, 2.11, 7.22], [7.1, 2.11, 7.28], [11.81, 4.22, 7.86], [2.39, 4.22, 7.87], [8.67, 4.21, 7.96], [5.54, 4.21, 7.98], [0.79, 6.31, 8.47], [10.23, 6.33, 8.63], [3.96, 6.33, 8.65], [7.1, 6.34, 8.7], [11.73, 1.41, 9.18], [2.46, 1.41, 9.19], [8.66, 1.37, 9.42], [5.54, 1.37, 9.43], [0.79, 3.56, 9.9], [10.26, 3.5, 10.03], [3.93, 3.51, 10.04], [7.1, 3.52, 10.08], [11.86, 5.62, 10.65], [2.33, 5.62, 10.66], [8.74, 5.62, 10.78], [5.47, 5.62, 10.81], [0.79, 0.81, 10.9], [10.27, 0.61, 11.65], [3.92, 0.6, 11.66], [7.09, 0.6, 11.69], [11.82, 2.71, 12.03], [2.36, 2.72, 12.03], [8.7, 2.86, 12.08], [5.49, 2.87, 12.09], [0.77, 7.02, 13.03], [10.94, 5.24, 13.11], [3.19, 5.24, 13.13], [8.39, 5.31, 13.32], [5.73, 5.31, 13.35], [0.78, 2.84, 14.22], [10.18, 2.87, 14.17], [3.98, 2.87, 14.18], [7.08, 2.86, 14.15], [11.68, 0.72, 14.79], [2.48, 0.72, 14.8], [8.64, 0.69, 14.61], [5.52, 0.7, 14.62], [0.78, 5.62, 15.32], [10.18, 5.66, 15.54], [3.98, 5.66, 15.56], [7.08, 5.68, 15.61], [11.78, 3.56, 16.18], [2.38, 3.56, 16.18], [8.63, 3.53, 16.2], [5.52, 3.53, 16.21], [0.78, 1.39, 16.86], [10.21, 1.41, 16.88], [3.94, 1.42, 16.89], [7.08, 1.42, 16.87], [11.81, 6.36, 17.57], [2.34, 6.36, 17.58], [8.65, 6.37, 17.59], [5.51, 6.36, 17.6], [0.78, 4.24, 18.23], [10.22, 4.24, 18.28], [3.93, 4.24, 18.3], [7.08, 4.23, 18.33], [11.8, 2.13, 18.96], [2.36, 2.13, 18.96], [8.64, 2.12, 18.98], [5.5, 2.12, 18.99], [0.78, 0.01, 19.65], [10.22, 7.06, 19.68], [3.92, 0.01, 19.69], [7.07, 7.06, 19.71], [11.8, 4.95, 20.37], [2.35, 4.95, 20.38], [8.65, 4.95, 20.4], [5.5, 4.94, 20.41], [0.77, 2.85, 21.02], [10.22, 2.84, 21.05], [3.92, 2.84, 21.08], [7.07, 2.84, 21.11], [11.8, 0.7, 21.75], [2.35, 0.7, 21.77], [8.64, 0.7, 21.79], [5.5, 0.7, 21.81], [0.77, 5.66, 22.47], [10.22, 5.66, 22.49], [3.92, 5.67, 22.51], [7.07, 5.67, 22.55], [11.82, 3.53, 23.12], [2.33, 3.54, 23.14], [8.66, 3.53, 23.16], [5.49, 3.53, 23.18], [0.77, 1.39, 23.72], [10.24, 1.4, 23.75], [3.87, 1.41, 23.83], [7.08, 1.42, 23.92], [0.78, 4.62, 12.49]], "top_of_the_easiest_route_A": [[9.45, 1.68, 0.0], [4.4, 1.76, 0.13], [6.96, 1.77, 0.29], [11.81, 4.15, 1.01], [2.4, 4.18, 1.03], [8.64, 4.18, 1.04], [5.54, 4.22, 1.05], [0.78, 6.44, 1.41], [10.29, 6.4, 1.43], [3.93, 6.38, 1.48], [7.13, 6.35, 1.51], [11.78, 6.35, 24.68], [2.38, 6.38, 24.72], [8.61, 6.4, 24.76], [5.52, 6.44, 24.79], [0.76, 4.22, 25.15], [10.26, 4.18, 25.15], [3.9, 4.18, 25.16], [7.09, 4.15, 25.18], [11.94, 1.77, 25.9], [1.9, 1.76, 26.06], [11.81, 1.42, 2.27], [2.41, 1.4, 2.36], [8.65, 1.39, 2.44], [5.51, 1.38, 2.47], [0.79, 3.52, 3.02], [10.23, 3.52, 3.03], [3.95, 3.53, 3.06], [7.08, 3.52, 3.07], [11.81, 5.66, 3.66], [2.35, 5.66, 3.7], [8.66, 5.65, 3.7], [5.5, 5.65, 3.72], [0.77, 0.69, 4.4], [10.24, 0.68, 4.41], [3.91, 0.69, 4.43], [7.07, 0.69, 4.44], [11.8, 2.82, 5.11], [2.34, 2.82, 5.14], [8.65, 2.83, 5.13], [5.48, 2.83, 5.17], [0.76, 4.93, 5.82], [10.22, 4.93, 5.8], [3.9, 4.94, 5.83], [7.06, 4.94, 5.82], [11.8, 7.03, 6.51], [2.33, -0.01, 6.54], [8.64, 7.04, 6.5], [5.46, -0.0, 6.54], [0.75, 2.09, 7.24], [10.21, 2.1, 7.21], [3.9, 2.1, 7.24], [7.04, 2.11, 7.21], [11.78, 4.2, 7.91], [2.32, 4.2, 7.92], [8.63, 4.21, 7.87], [5.46, 4.21, 7.93], [0.75, 6.33, 8.65], [10.19, 6.34, 8.6], [3.89, 6.34, 8.66], [7.0, 6.35, 8.61], [11.76, 1.36, 9.37], [2.34, 1.38, 9.38], [8.54, 1.42, 9.26], [5.45, 1.39, 9.39], [0.73, 3.48, 10.04], [10.19, 3.49, 9.98], [3.9, 3.5, 10.03], [7.04, 3.51, 10.01], [11.75, 5.62, 10.6], [2.32, 5.56, 10.7], [8.56, 5.6, 10.54], [5.47, 5.61, 10.77], [1.21, 0.64, 11.65], [9.68, 0.73, 11.34], [4.01, 0.61, 11.73], [6.9, 0.67, 11.72], [11.79, 2.77, 12.06], [2.36, 2.96, 12.09], [8.62, 2.96, 12.06], [5.52, 2.98, 12.09], [0.21, 5.2, 13.1], [10.2, 5.19, 12.74], [2.72, 5.34, 13.28], [7.74, 5.48, 13.03], [5.29, 5.36, 13.36], [0.91, 2.88, 14.18], [10.28, 2.87, 14.13], [3.99, 2.89, 14.17], [7.08, 2.94, 14.15], [12.0, 0.72, 14.86], [2.47, 0.71, 14.62], [8.76, 0.66, 14.57], [5.61, 0.75, 14.59], [0.92, 5.67, 15.55], [10.3, 5.62, 15.38], [4.0, 5.69, 15.61], [7.12, 5.67, 15.54], [11.89, 3.57, 16.18], [2.45, 3.54, 16.21], [8.72, 3.55, 16.15], [5.56, 3.55, 16.2], [0.86, 1.42, 16.89], [10.29, 1.39, 16.82], [4.0, 1.42, 16.86], [7.15, 1.41, 16.83], [11.86, 6.36, 17.59], [2.43, 6.37, 17.59], [8.72, 6.37, 17.54], [5.58, 6.38, 17.58], [0.83, 4.24, 18.28], [10.28, 4.24, 18.23], [4.0, 4.23, 18.31], [7.14, 4.23, 18.28], [11.85, 2.13, 18.95], [2.41, 2.13, 18.98], [8.7, 2.13, 18.94], [5.56, 2.13, 18.97], [0.82, 0.02, 19.67], [10.26, 7.06, 19.64], [3.98, 0.02, 19.69], [7.13, 7.06, 19.68], [11.84, 4.95, 20.37], [2.4, 4.96, 20.39], [8.69, 4.95, 20.37], [5.55, 4.95, 20.4], [0.81, 2.85, 21.03], [10.25, 2.85, 21.03], [3.97, 2.84, 21.08], [7.11, 2.84, 21.08], [11.82, 0.7, 21.75], [2.39, 0.7, 21.78], [8.67, 0.7, 21.78], [5.54, 0.7, 21.8], [0.8, 5.66, 22.48], [10.24, 5.66, 22.48], [3.96, 5.67, 22.51], [7.1, 5.68, 22.53], [11.83, 3.53, 23.12], [2.35, 3.54, 23.14], [8.68, 3.54, 23.15], [5.52, 3.53, 23.17], [0.78, 1.39, 23.72], [10.26, 1.4, 23.75], [3.89, 1.41, 23.83], [7.11, 1.42, 23.92], [-1.0, 0.28, 12.56]]}, "notes_on_the_results": {"doubts": ["For Si as an interstitial, or on a site beside an interstitial Mo atom, at the boundary: in this narrow cell it can travel through its periodic image, by a closed row of displaced atoms or by leaving a part of itself behind, which is no lone defect's route. Such forms, and the hops whose proposed paths do so, were set aside. ", "For Si as an interstitial, or on a site beside an interstitial Mo atom, at the boundary: its highest hop along [1-20] moves 3 atoms at once, by 7.2 Å in all, in a cell only 7.0 Å wide, so its barrier may depend on that width."]}, "run_times": ["search for forms and paths on the learned potential PET-MAD, 35 runs (127 to 147 atoms): 3 to 3,195 s each on 8 vCPUs (AMD EPYC, Intel Xeon).", "search for forms and paths on the learned potential PET-MAD, 3 runs (145 to 147 atoms): 2,094 to 8,317 s each on 16 vCPUs (AMD EPYC).", "r²SCAN relaxations of forms, paths and saddles in the DFT code, 192 runs (127 to 147 atoms): 210 to 8,016 s each on 8 vCPUs (AMD EPYC, AMD EPYC 9755, Intel Xeon, Intel Xeon 6975P-C, Intel Xeon Platinum 8488C).", "r²SCAN single point, with a search for lower electronic states, in the DFT code, 40 runs (127 to 147 atoms): 33 to 77 s each on one H100.", "PBEsol stresses of the perfect crystal, for its lattice, in the DFT code (1 atoms): 5 s on 16 vCPUs (AMD EPYC).", "PBEsol single point, with a search for lower electronic states, in the DFT code, 16 runs (127 to 147 atoms): 23 to 46 s each on one H100.", "RPBE stresses of the perfect crystal, for its lattice, in the DFT code (1 atoms): 4 s on 16 vCPUs (AMD EPYC).", "RPBE single point, with a search for lower electronic states, in the DFT code, 16 runs (127 to 147 atoms): 15 to 49 s each on one H100.", "r²SCAN single point, with a search for lower electronic states, in the DFT code (146 atoms): 46 s on one H200.", "PBEsol single point, with a search for lower electronic states, in the DFT code (146 atoms): 21 s on one H200.", "RPBE single point, with a search for lower electronic states, in the DFT code (146 atoms): 22 s on one H200.", "r²SCAN single point, with a search for lower electronic states, in the DFT code (128 atoms): 265 s on 16 vCPUs (AMD EPYC).", "PBEsol single point, with a search for lower electronic states, in the DFT code (128 atoms): 143 s on 16 vCPUs (AMD EPYC).", "RPBE single point, with a search for lower electronic states, in the DFT code (128 atoms): 108 s on 16 vCPUs (AMD EPYC)."]}